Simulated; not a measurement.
{"formula": "Y2Pt4P3", "space_group": "I-4m2", "property": "orbital make-up of the electronic states", "method": {"name": "r²SCAN, with Löwdin's projections of the states", "program": "our DFT code", "known_error": "In our tests on 61 crystals, our DFT code and VASP agreed within 0.05 eV on a centre and 1 point on a share nine times in ten, but another choice of orbitals often changes a share by 10 to 60% of itself, and typically moves a centre by 0.1 eV, or by 0.3 for an early metal's d and 0.7 for a metal's p."}, "notes": ["Our DFT code projects the states on free atoms' orbitals, made orthogonal by Löwdin's method, and our own script averages over energy, so counts and shares are approximate.", "A shell's centre is the mean energy of the middle 80% of its filled states, over all its element's atoms, and its marks are the means around their 10% and 90% points. Its count includes its share of the bonds, so a formally empty shell has one too.", "Energies are from the Fermi level, and states are counted down to −12 eV, or −17 for Y 4d and P 3p. A shell may have gaps between its marks, so its centre is a mean and needn't be a level. Weight in a distant band can pull a mark far out, and the centre too.", "Densities of states are of both spins, and are converged to about 5%, except beside narrow peaks and in dips. Those at the Fermi level are averaged over about 0.1 eV, so beside a steep edge they take in its tail.", "The rest of the states lies in shells that aren't named, such as most elements' outer s, or in no orbital, as between the atoms. Most metals' empty p shells aren't projected on, so their neighbours' counts and shares take in part of that weight.", "The d shell of Y is wide enough to take in part of the neighbours' states, so its weight in the filled states and at the Fermi level can be too high.", "These states are calculated without spin–orbit coupling, which would split Pt 5d."], "values": {"filled_shells": {"Y 4d": {"electrons_per_atom": 2.1, "centre_eV": -3.5, "lower_mark_eV": -9.1, "upper_mark_eV": -0.5}, "Pt 5d": {"electrons_per_atom": 8.8, "centre_eV": -4.23, "lower_mark_eV": -6.6, "upper_mark_eV": -2.0}, "P 3p": {"electrons_per_atom": 3.7, "centre_eV": -5.32, "lower_mark_eV": -7.9, "upper_mark_eV": -1.3}}, "states_at_the_fermi_level_per_eV_per_atom": 0.25, "mean_states_per_eV_per_atom_in_ranges_from_the_fermi_level": {"−1.5 to 0 eV": 0.36, "−0.3 to 0 eV": 0.34, "0 to 0.3 eV": 0.2, "0 to 1.5 eV": 0.34}, "shares_at_the_fermi_level_percent": {"Y 4d": 40, "Pt 5d": 27, "P 3p": 17, "the rest": 16}, "states_at_the_fermi_level_per_eV_per_atom_of_its_element": {"Y 4d": 0.45, "Pt 5d": 0.16, "P 3p": 0.13}}, "structure": {"cell": {"a": 4.107, "c": 18.884}, "sites": [["Y", "4e", 0, 0, 0.1279], ["Pt", "4e", 0, 0, 0.3042], ["Pt", "4f", 0, 0.5, 0.4976], ["P", "2c", 0, 0.5, 0.25], ["P", "4e", 0, 0, 0.4254]], "relaxed_in": "r²SCAN", "starting_structure": "a guess, made by putting other elements into another crystal's structure, and relaxing or resizing it with learned potentials"}, "ground_state": {"method": "r²SCAN", "program": "our DFT code", "energy_above_hull_meV_per_atom": 34, "magnetic_order": "none"}, "notes_on_the_results": {"notes": ["Within 1.5 eV of the Fermi level the density of states, per eV and atom and averaged over about 0.1 eV, is highest (0.68) at −0.40 eV. It stays above half of that from −0.72 to −0.18 eV. Within 1.5 eV of the Fermi level it is lowest (0.18) at −1.00 eV."]}, "run_times": {"this_property": ["Our DFT code, r²SCAN single point with density of states (9 atoms, 9×9×9 k-mesh, 16×16×16 k-mesh for the density of states): 36 s on 16 vCPUs (AMD EPYC)."]}}